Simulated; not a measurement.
{"material": "P4/nmm Ta₂Se(001) on Fm-3m YN(100)", "family": "metals on semiconductors and insulators", "design": {"substrate": "YN", "film": "Ta2Se", "fit": 1}, "method": "One abrupt interface between two stoichiometric slabs in vacuum, at 0 K, with the film strained to the substrate. Indices are on the axes of each space group's standard setting. Each crystal was relaxed beforehand in r²SCAN+rVV10 in VASP. The learned potential PET-MAD ranked its faces and endings, and with D3 chose the arrangement, and but for magnetic metals and some other magnets set the film's thinning and inner displacements and each slab's far face, which DFT holds as they are. r²SCAN+rVV10 in our DFT code (PAW, 480 eV, dipole correction) relaxed up to 6 Å on each side of the interface, and the same atoms of each slab alone, for up to three pairs of endings. The values are those of the pair with the highest work of separation less the cost of its two cuts, which is the potential's less what the bare slabs gain in DFT. Band edges are those of the unstrained bulk crystals in HSE06, plus any spin–orbit shift from r²SCAN in VASP, lined up by the atoms' potentials in each slab's middle, and followed to the interface along any field there.", "check_against_measurements": {"summary": "The barriers were compared with published measurements on 249 pairs, whatever face was measured and with a pair's two barriers related by its measured gap, and were 0.45 eV off for electrons and 0.53 for holes (root mean square), with the largest misses on wide gaps. Their differences between two substrates under one metal beat predicting none, though for electrons only narrowly without the gaps of over 5 eV, but those between two metals on one substrate didn't: they were 0.44 eV off against 0.38, though 70% of those measured at 0.2 eV or more had the right sign. The works were compared with those of 62 pairs, mostly from liquid drops on ceramics or glass and then raised by 28% (the median by which the solid metals' calculated surface energies exceed their liquids' measured surface tensions), and were 0.76 J/m² too high on average, most of all on nitrides, SiC and diamond, and their differences were worse than predicting none (1.04 against 0.54 J/m²). The dipole is unchecked. Where two metals' barriers were calculated to differ by 0.65 eV or more, the measured difference was typically a third of that, so a ranking of metals is the calculation's, and may not hold in real contacts. The 25 electron barriers that were calculated at 0.6 eV or less, with 1.5 eV or more for holes, were 0.5 eV too low on average. About a fifth of the library was added after this comparison: most of its magnets, ordered alloys and semimetals, every crystal of over 24 atoms, and those with Pr, Nd or a noble gas. Eleven electron barriers with those metals, seven of them Cr's, were then 0.77 eV off, or 0.43 without Cr on BN, which was 2.2 eV too low. Three more were stopped unfinished.", "properties": {"electron barrier": {"bar": "missed, with an error in a change of substrate of 0.63 eV, against a bar of 0.40 and 1.31 for predicting no change", "least_change_taken_as_resolved": "0.65 eV"}, "hole barrier": {"bar": "missed, with an error in a change of substrate of 0.80 eV, against a bar of 0.40 and 1.71 for predicting no change", "least_change_taken_as_resolved": "0.8 eV"}}, "failed": {"a barrier's change between two metals on one substrate": "an error of 0.44 eV, against a bar of 0.40 and 0.38 for predicting no change", "work of separation": "an error in a change of 1.04 J/m², against a bar of 0.45 and 0.54 for predicting no change"}}, "known_limit": "Against measurements of liquid metals on crystals with a gap, this method's works of separation did worse than predicting no change. They are those of ideal, clean faces, and can be many times the measured ones, above all on diamond, SiC and nitrides. Our DFT code often warns that a k-mesh, which is shifted off Γ, lacks the crystal's symmetry. For 107 bulk crystals with that warning, the HSE06 gaps were within 0.1 eV of VASP's. Its effect on the slabs is untested.", "warnings": ["Nothing tests how far the two crystals would react in time, or whether this interface could be grown. Other faces, endings or oxygen contents can give very different values."], "substrate": {"formula": "YN", "space_group": "Fm-3m", "lattice_lengths_A": [4.887, 4.887, 4.887], "face": "(100)", "cells_in_the_ending": 1, "outer_planes_before_relaxing": "YN, YN at 2.4 Å", "on_the_relaxed_bare_face": "each element's outermost atom lies at a depth of 0.0 Å for Y and 0.0 Å for N", "hse06_gap_eV": 1.06, "r2scan_rvv10_gap_without_spin_orbit_coupling_eV": 0.55, "spin_orbit_coupling_included": true, "bare_ionisation_energy_eV": 3.99, "bare_electron_affinity_eV": 2.92}, "film": {"formula": "Ta2Se", "space_group": "P4/nmm", "lattice_lengths_A": [3.366, 3.366, 9.98], "face": "(001)", "cells_in_the_ending": 1, "outer_planes_before_relaxing": "Se, Ta at 1.2 Å, Ta at 2.8 Å", "on_the_relaxed_bare_face": "each element's outermost atom lies at a depth of 0.0 Å for Se and 1.2 Å for Ta", "note": "The lattice lengths are the unstrained crystal's, and the bare levels the strained film's.", "bare_work_function_eV": 3.87}, "fit": "1 cell of Ta₂Se(001) on 1 of YN(100), with [010] along [011], in 11.9 Å² and 32 atoms; the film is strained by +2.6% and +2.6% in the plane and −1.3% along its normal", "values": {"electron_barrier_eV": 0.57, "hole_barrier_eV": 0.5, "work_of_separation_J_per_m2": 0.6, "shortest_distance_across_A": 3.22, "interface_dipole_eV": 0.38}, "standard_errors": {}, "definitions": {"electron_barrier_eV": "The substrate's conduction edge less the Fermi level.", "hole_barrier_eV": "The Fermi level less the substrate's valence edge.", "work_of_separation_J_per_m2": "The energy to part the interface into two relaxed slabs, with the film still strained.", "shortest_distance_across_A": "The shortest distance between an atom of the substrate and one of the film.", "interface_dipole_eV": "How far joining raises the film's levels against the substrate's, from where a common vacuum level puts them."}, "search": ["the learned potential PET-MAD, with D3's dispersion, relaxed 32 placings, and has a work of separation of 0.94 J/m² for this one", "YN ends, before relaxing and in one cell of its face, in YN, YN at 2.4 Å", "Ta₂Se ends, before relaxing and in one cell of its face, in Se, Ta at 1.2 Å, Ta at 2.8 Å"], "other_endings": [], "bonding": "shortest distance across 3.22 Å (Se–Y, the film's atom first); contacts within 1.17 times their covalent radii and 0.7 Å of both atoms' shortest: Se–Y 8.4 per nm² at 3.22 Å", "structure": {"cell_A": [[3.455, 0.0, 0.0], [0.0, 3.455, 0.0], [0.0, 0.0, 56.0]], "symbols": "Y N Y N Y N Y N Y N Y N Y N Y N Y N Y N Se Ta Ta Ta Ta Se Se Ta Ta Ta Ta Se", "substrate_atoms": 20, "positions_from_the_learned_potential_A": [[1.73, 1.73, 7.11], [3.45, 3.45, 7.15], [0.0, 0.0, 9.49], [1.72, 1.73, 9.47], [1.73, 1.73, 11.95], [3.46, -0.0, 11.95], [3.46, 3.46, 14.39], [1.73, 1.73, 14.39], [1.73, 1.73, 16.83], [-0.0, 3.46, 16.83], [0.0, 0.0, 19.28], [1.73, 1.73, 19.28], [1.73, 1.73, 21.72], [3.46, -0.0, 21.72], [0.0, 0.0, 24.16], [1.73, 1.73, 24.16], [1.73, 1.73, 26.63], [3.45, 0.0, 26.62], [0.01, 0.0, 29.05], [1.71, 1.73, 28.93], [0.63, 1.71, 48.89], [2.36, 3.43, 47.72], [0.63, 1.71, 46.14], [2.36, 3.44, 44.65], [0.63, 1.71, 43.05], [2.36, 3.44, 41.87], [0.63, 1.71, 39.08], [2.36, 3.44, 37.9], [0.63, 1.71, 36.3], [2.36, 3.44, 34.8], [0.62, 1.71, 33.23], [2.34, 3.44, 32.03]], "relaxed_positions_A": [[1.73, 1.73, 7.11], [3.45, 3.45, 7.15], [0.0, 0.0, 9.49], [1.72, 1.73, 9.47], [1.73, 1.73, 11.95], [3.46, 0.0, 11.95], [3.46, 3.46, 14.39], [1.73, 1.73, 14.39], [1.73, 1.73, 16.83], [0.0, 3.46, 16.83], [0.0, 0.0, 19.28], [1.73, 1.73, 19.28], [1.73, 1.73, 21.72], [3.46, 0.0, 21.72], [0.0, 0.0, 24.16], [1.73, 1.73, 24.16], [1.73, 1.73, 26.61], [3.45, -0.0, 26.62], [0.0, -0.0, 29.01], [1.69, 1.73, 28.93], [0.66, 1.71, 48.91], [2.38, 3.44, 47.74], [0.66, 1.71, 46.16], [2.39, 3.44, 44.67], [0.66, 1.71, 43.07], [2.39, 3.44, 41.89], [0.66, 1.71, 39.1], [2.39, 3.44, 37.92], [0.66, 1.71, 36.32], [2.39, 3.44, 34.83], [0.67, 1.71, 33.24], [2.38, 3.44, 32.04]], "largest_force_eV_per_A": 0.043}, "run_times": ["structure search with the learned potential PET-MAD and D3 (32 atoms): 61 s on 16 vCPUs (AMD EPYC).", "r²SCAN+rVV10 potentials and edges of a bulk crystal in our DFT code (2 atoms): 4 s on 16 vCPUs (AMD EPYC).", "HSE06 band edges of a bulk crystal in our DFT code (2 atoms): 5 s on 16 vCPUs (AMD EPYC).", "r²SCAN+rVV10 relaxation of a slab in our DFT code, 3 runs (12 to 32 atoms): 15 to 120 s each on 16 vCPUs (AMD EPYC).", "r²SCAN+rVV10 single point of a slab in our DFT code, 3 runs (12 to 32 atoms): 11 to 120 s each on 16 vCPUs (AMD EPYC, Intel Xeon)."]}